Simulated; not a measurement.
{"formula": "CmAtO5", "space_group": "C2/c", "property": "orbital make-up of the electronic states", "method": {"name": "r²SCAN, with Löwdin's projections of the states", "program": "our DFT code", "known_error": "In our tests on 61 crystals, our DFT code and VASP agreed within 0.05 eV on a centre and 1 point on a share nine times in ten, but another choice of orbitals often changes a share by 10 to 60% of itself, and typically moves a centre by 0.1 eV, or by 0.3 for an early metal's d and 0.7 for a metal's p."}, "notes": ["Our DFT code projects the states on free atoms' orbitals, made orthogonal by Löwdin's method, and our own script averages over energy, so counts and shares are approximate.", "A shell's centre is the mean energy of the middle 80% of its filled states, over all its element's atoms, and its marks are the means around their 10% and 90% points. Its count includes its share of the bonds, so a formally empty shell has one too.", "What a shell has below the lowest energy that is counted, as in the 2s bands of N, O and F, is left out, so its count can be short.", "Energies are from the Fermi level, and states are counted down to −12 eV. A shell may have gaps between its marks, so its centre is a mean and needn't be a level. Weight in a distant band can pull a mark far out, and the centre too.", "In reality the 5f states of Cm are much changed by spin–orbit coupling and by correlation, which are left out, so their figures are only a rough guide.", "Densities of states are of both spins, and are converged to about 5%, except beside narrow peaks and in dips. Those at the Fermi level are averaged over about 0.1 eV, so beside a steep edge they take in its tail.", "The rest of the states lies in shells that aren't named, such as most elements' outer s, or in no orbital, as between the atoms. Most metals' empty p shells aren't projected on, so their neighbours' counts and shares take in part of that weight.", "The d shell of Cm is wide enough to take in part of the neighbours' states, so its weight in the filled states and at the Fermi level can be too high.", "These states are calculated without spin–orbit coupling, which would split At 6p.", "The remaining notes are on the crystal's structure and ground state.", "Nearly all the compounds of At and Cm from which the hull is built are copies of like elements' compounds, so a missing competing phase is likelier than usual.", "Spin–orbit coupling, left out unless a result names it, is strong in At. In our r²SCAN tests it raised four astatides' formation energies by 0.2 eV per At atom, lowered KAtF₄'s by as much, and narrowed the astatides' gaps by up to 0.9 eV.", "A partly filled 5f shell has several states in r²SCAN, and a calculation can end in one that is up to 0.1 eV per atom above the lowest, with another gap and another ranking of the magnetic orders.", "The ground state's moments on curium are the spins alone, without the orbital moments that spin–orbit coupling brings. The real moments on curium, and their order, may be quite different, or they may vanish.", "r²SCAN can choose the wrong magnetic order in a metal."], "caution": "The crystal's structure or ground state is in some doubt; see the notes after the results.", "values": {"filled_shells": {"Cm 6d": {"electrons_per_atom": 1.2, "centre_eV": -2.9, "lower_mark_eV": -5.8, "upper_mark_eV": -1.3}, "Cm 5f": {"electrons_per_atom": 7.0, "centre_eV": -1.03, "lower_mark_eV": -2.4, "upper_mark_eV": -0.2}, "At 6p": {"electrons_per_atom": 1.5, "centre_eV": -5.84, "lower_mark_eV": -7.6, "upper_mark_eV": -3.8}, "O 2p": {"electrons_per_atom": 4.8, "centre_eV": -2.37, "lower_mark_eV": -5.4, "upper_mark_eV": -0.6}}, "states_at_the_fermi_level_per_eV_per_atom": null, "mean_states_per_eV_per_atom_in_ranges_from_the_fermi_level": {"−1.5 to 0 eV": 1.15, "−0.3 to 0 eV": 1.03, "0 to 0.3 eV": 0.013, "0 to 1.5 eV": 0.14}, "shares_at_the_fermi_level_percent": {"O 2p": 51, "Cm 5f": 45, "Cm 6d": 1, "the rest": 2}, "states_at_the_fermi_level_per_eV_per_atom_of_its_element": null}, "structure": {"cell": {"a": 9.184, "b": 6.638, "c": 7.965, "beta": 115.75}, "sites": [["Cm", "4e", 0, 0.463, 0.25], ["At", "4a", 0, 0, 0], ["O", "4e", 0, 0.0889, 0.25], ["O", "8f", 0.0075, 0.3001, 0.9709], ["O", "8f", 0.237, 0.0126, 0.6211]], "relaxed_in": "r²SCAN", "starting_structure": "a guess, made by putting other elements into another crystal's structure, with its cell estimated from like compounds, by learned potentials and a fit to DFT's volumes"}, "ground_state": {"method": "r²SCAN", "program": "our DFT code", "energy_above_hull_meV_per_atom": 140, "magnetic_order": "antiferromagnetic"}, "notes_on_the_results": {"notes": ["No value is given for the states at the Fermi level, since the states vary too steeply with energy there for an average to describe them.", "Within 1.5 eV of the Fermi level the density of states, per eV and atom and averaged over about 0.1 eV, is highest (1.48) at the lower end of that range. Within 1.5 eV of the Fermi level it is lowest (0.019) at +0.20 eV.", "The remaining notes are on the crystal's structure and ground state.", "One compound that might be among its lowest competing phases, CmAt₃O₉ (structure by analogy, space group P2_1/c, with 52 atoms in its primitive cell), went uncalculated, so the energy above the hull may be too low.", "r²SCAN puts the filled 5f levels of curium too high and the empty ones too low, which can close a gap. Such salts are usually insulators, so the real crystal may well have a gap."]}, "run_times": {"this_property": ["Our DFT code, r²SCAN single point with density of states (28 atoms, 150 k-points, 720-point k-mesh for the density of states, spin-polarised): 5.3 min on 16 vCPUs (Intel Xeon)."]}}